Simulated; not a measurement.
{"reaction": "Hf(CH3)2Cp2 + C6H5OH → Hf(OC6H5)(CH3)2Cp + CpH", "site": "C6H5OH stands for a phenolic hydroxyl. The surface is an oxidised carbon mask, or a resist.", "what": "Exchange. It breaks Hf–C and H–O, and makes Hf–O and H–C.", "abbreviations": {"CpH": "cyclopentadiene, C5H6", "Cp": "cyclopentadienyl, C5H5"}, "about": "In area-selective deposition, unwanted growth often starts at a few sites or flaws of the surface that should stay bare. This is one first reaction at such a site, of a precursor, a fragment of one, an inhibitor, a co-reactant or a by-product. The second reactant is a small molecule that stands for one site of a surface, and its other groups only cap the bonds that would go on into the solid. It's free in the gas, so it lacks the solid's stiffness, crowding and neighbouring sites, and a cap that bends round and binds can set a value or a trend. Each molecule is taken as a monomer, though some dimerise, as many of Al's do. The entropies and rates are those of two free molecules, so they don't give a chance of sticking to a surface. The reaction was listed by rule, so the same pair may react faster in another way, and its molecules may never have been made. A complex may be held by a cap, and needn't be the lowest. Formulas show which atoms were joined at the start, and no multiple bonds.", "method": {"program": "PySCF 2.15.1, in Gaussian basis sets with density fitting. Elements beyond Kr have scalar-relativistic core potentials, and lighter ones no relativity.", "search": "The learned potential OrbMol-v2 searched each molecule's shapes, conformers and spins. It sought the path from random guesses with the bonds half made, and by drawing the free molecules together, and followed each saddle down on both sides. Isomers of one complex are taken to interconvert freely.", "structures": "The lowest few forms of each molecule and the lowest path's saddles were relaxed in ωB97X-D3(BJ), in def2-TZVP with def2-SVP on C and H. So were that path's intermediates, and the reactants' complex and the deepest one where the potential binds them by over 34 kJ/mol, in one whole spin. That functional also gave the harmonic vibrations (by finite differences), the dipoles, the Mayer bond orders and the Hirshfeld charges, whose free atoms are spherical, spin-restricted Hartree–Fock ones.", "energies": "Single points on those structures in def2-TZVPD, with no counterpoise correction. ωB97M-V is the main method, and each molecule has the spin that is lowest in it. Open shells are unrestricted, and so is a singlet saddle, pair's complex or molecule with a partly filled d shell, where ωB97X-D3(BJ) finds that lower. Those states were tested for stability only in that functional, from which the others start. The d⁰ molecules of Cr, Ru and Os were tested too, unless a doubt says otherwise, but are taken as open shells only where all four functionals prefer that by 8 kJ/mol or more, since exact exchange favours it. Other singlet molecules are restricted and untested. r²SCAN has no exact exchange, and usually puts barriers too low. Spin–orbit coupling is left out, but for the levels of free O, OH and halogen atoms, which are from separate first-order PBE0 runs in our DFT code.", "thermal_terms": "Ideal gases at 1 bar, of rigid rotors with unscaled harmonic vibrations, each in one conformer. The entropy of modes under about 100 cm⁻¹ is damped by Grimme's formula. All the methods share these terms.", "rates": "Transition-state theory from the free reactants over each saddle, with Eckart's tunnelling. That is in series with their meeting, as hard spheres 5 Å across, and with the products' parting, by detailed balance with such a meeting (or for a single product, with its falling apart at kT/h). They're forward rates, in the limit of high pressure, with any complex in a steady state. An error of 10 kJ/mol changes one eightfold at 300 °C. The shared entropies' error can be tenfold too, and isn't in the spread."}, "known_errors": ["Against measurements on small molecules, ωB97M-V missed three of our five marks. Its reaction enthalpies are off by 7 kJ/mol on average (8%) in 27 cases with no transition metal, which passed, and by 20 (24%) in 14 with one, which missed. Its 16 rates of abstraction are off threefold on average, which passed. Its 12 other rates are off twentyfold, and their changes between like cases by 106%, which missed. The worst are its only two of transition metals: Ti(NMe2)4 with NH3 is ten million times too slow, for no known reason, and Fe(CO)4 with H2, which changes spin, 20,000 times too fast. Its 20 activation energies are off by 7 kJ/mol (42%), which missed. In that order CCSD(T), which lacks that Ti case, is off by 6%, 16%, elevenfold, eightfold and 21%. Four more cases have no calculated rate. Nearly all the rates are of silanes and germanes, and none is of Mo, W, Ru, Rh or Ir, nor of an exchange between centres, a silylation, an addition to an oxo or a transfer of O.", "In 47 random cases with a rate, most of them small, a separate search from other random starts gave one over ten times higher in 1 (2%), by 300,000 times, and over ten times lower in 2.", "DFT refines only the potential's lowest saddle for a stage, unless that fails. ", "No site's model was checked against a measurement on a surface. So a small difference between two sites may be chance."], "molecules": {"Hf(CH3)2Cp2": {"spin": "singlet", "reacting_bonds": ["Hf–C 2.50 Å, order 0.35; summed over that group's 5 donor atoms, 1.67"], "charges_e": ["Hf +0.53"], "dipole_D": 1.9, "symmetry_number": 2}, "C6H5OH": {"spin": "singlet", "reacting_bonds": ["H–O 0.96 Å, order 0.96"], "dipole_D": 1.35, "symmetry_number": 1}, "Hf(OC6H5)(CH3)2Cp": {"spin": "singlet", "reacting_bonds": ["Hf–O 1.95 Å, order 0.98"], "charges_e": ["Hf +0.68"], "dipole_D": 1.81, "symmetry_number": 1}, "CpH": {"spin": "singlet", "reacting_bonds": ["H–C 1.11 Å, order 0.92"], "dipole_D": 0.49, "symmetry_number": 2}}, "reaction_enthalpy_at_298_K_kJ_mol": {"ωB97M-V": 7.7, "PW6B95-D3(BJ)": 16.3, "PBE0-D3(BJ)": 7.6, "r²SCAN-D4": -0.3, "range": "16.6 kJ/mol, of values near zero", "signs": "too near zero to tell"}, "of_which_zero_point_kJ_mol": -10.8, "reaction_entropy_at_298_K_J_mol_K": 28.0, "ωB97M-V_reaction_free_energy_at_1_bar_kJ_mol": {"100 °C": -1.7, "200 °C": -2.9, "300 °C": -3.9, "400 °C": -4.7}, "paths": [{"whole_spin": "singlet", "tries": 184, "path": "The lowest found. A lower one may exist.", "stages": [{"saddle_between": "the reactants' complex and the products' complex, by descents on the potential, whose saddle is like this one", "imaginary_mode_cm-1": "1242i", "enthalpy_over_the_free_reactants_at_298_K_kJ_mol": {"ωB97M-V": 72.4, "PW6B95-D3(BJ)": 80.1, "PBE0-D3(BJ)": 65.8, "r²SCAN-D4": 56.1, "range": "24.0 kJ/mol, 35% of their mean size", "signs": "agree"}, "of_which_zero_point_kJ_mol": -13.7, "entropy_at_298_K_J_mol_K": -184.0, "parting": ["Hf–C 2.66 Å, order 0.34; summed over that group's 5 donor atoms, 0.61", "H–O 1.23 Å, order 0.39"], "forming": ["Hf–O 2.14 Å, order 0.53", "H–C 1.40 Å, order 0.47"], "charge_on_the_first_reactants_atoms_e": -0.01, "structure_Å": "Hf 0.00 0.00 0.00; C 0.87 -0.29 2.06; H 0.30 0.33 2.78; H 1.91 0.09 2.08; H 0.90 -1.32 2.46; C 0.82 2.08 0.04; H 1.86 2.12 0.40; H 0.79 2.59 -0.94; H 0.20 2.66 0.75; C -3.73 -1.30 -0.17; H -4.51 -1.38 -0.92; C -2.62 -2.12 -0.04; H -2.38 -2.98 -0.67; C -1.82 -1.63 1.06; H -0.96 -2.14 1.49; C -2.48 -0.52 1.62; H -2.15 0.04 2.50; C -3.62 -0.23 0.80; H -4.43 0.45 1.08; C 0.86 -0.32 -2.32; H 0.58 0.44 -3.05; C 1.99 -0.27 -1.47; H 2.75 0.51 -1.45; C 1.96 -1.42 -0.63; H 2.68 -1.67 0.14; C 0.80 -2.17 -0.96; H 0.48 -3.09 -0.49; C 0.13 -1.49 -2.01; H -0.81 -1.79 -2.47; O -1.81 0.92 -0.67; H -2.77 0.48 -0.05; C -2.08 1.45 -1.92; C -2.61 0.63 -2.92; H -2.81 -0.42 -2.70; C -2.87 1.17 -4.18; H -3.28 0.53 -4.97; C -2.62 2.52 -4.44; H -2.82 2.94 -5.43; C -2.10 3.33 -3.43; H -1.90 4.39 -3.62; C -1.83 2.80 -2.16; H -1.43 3.42 -1.36"}]}], "rates": {"°C": [100, 200, 300, 400], "log10_rate_constant_cm3_per_molecule_and_s": {"ωB97M-V": [-25.8, -23.8, -22.5, -21.5], "PW6B95-D3(BJ)": [-26.9, -24.7, -23.2, -22.1], "PBE0-D3(BJ)": [-24.9, -23.1, -21.9, -21.0], "r²SCAN-D4": [-23.6, -22.0, -21.0, -20.3], "range": [3.3, 2.7, 2.2, 1.8]}, "ωB97M-V_log10_chance_per_collision": [-16.2, -14.3, -13.0, -12.1], "ωB97M-V_limited_at_300_°C_by": "a saddle", "ωB97M-V_tunnelling_factor_at_the_highest_saddle": [3.1, 1.9, 1.6, 1.4]}, "doubts": ["Some of these results are doubtful; see the notes after them."], "notes_on_the_results": {"doubts": ["On the potential the singlet saddle's descent towards the reactants stops in a strained form, about 55 kJ/mol over them. The way between the two wasn't sought, so the barrier may be higher."]}, "run_times": ["search over shapes, conformers and spins, with the learned potential OrbMol-v2, 2 runs (29 to 31 atoms): 152 to 193 s each on 16 vCPUs (AMD EPYC).", "ωB97X-D3(BJ) relaxations and vibrations, and single points in four functionals, in PySCF (29 atoms): 4,411 s on 8 vCPUs (AMD EPYC).", "search over shapes, conformers and spins, with the learned potential OrbMol-v2, 2 runs (11 to 13 atoms): 20 to 37 s each on 4 vCPUs (AMD EPYC).", "ωB97X-D3(BJ) relaxations and vibrations, and single points in four functionals, in PySCF, 2 runs (11 to 13 atoms): 154 to 454 s each on 4 vCPUs (AMD EPYC, Intel Xeon).", "ωB97X-D3(BJ) relaxations and vibrations, and single points in four functionals, in PySCF (31 atoms): 5,690 s on 16 vCPUs (AMD EPYC).", "search for a reaction's path, with the learned potential OrbMol-v2, 2 runs (42 atoms): 3,413 to 4,155 s each on 16 vCPUs (AMD EPYC).", "ωB97X-D3(BJ) saddle search and vibrations, and single points in four functionals, in PySCF (42 atoms): 7,991 s on 32 vCPUs (AMD EPYC)."]}